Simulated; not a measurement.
{"film": "amorphous SnO₂", "defect": "an oxygen vacancy", "series": "Oxygen vacancies in amorphous SnO₂, from site to site", "method": "Plane-wave PAW DFT in our DFT code, at the one k-point (¼, ¼, ¼) and at the film's own fixed lattice. r²SCAN found the structures, with the middle of a smooth cutoff at 330 eV in the searches and then at 540 eV. HSE06, DD-PBE0 and HISS are single points at those structures, at 510 eV. DD-PBE0 has 1/ε∞ = 0.259 of exact exchange, by the film's calculated ε∞, and HISS is a double range-separated hybrid. An even number of electrons was relaxed without spin, and then tested for a lower magnetic state in r²SCAN, but in the hybrids only at saddles with a narrow gap. \"HSE06, relaxed\" is no single point, but has each structure converged again in HSE06. At each charge DFT relaxed starting structures about the site, and for a full shell that stayed there a learned potential proposed more. The lowest form at the site was taken, which needn't be the lowest in the cell. Where hops were searched, it then settled, step by step, into any lower minimum that it reaches with its electrons kept, either over less than 0.2 eV or, if that minimum is no hop away, by a way no higher than its lowest hop. Values are for the settled form unless they say otherwise. A vacancy lies at that O site of the perfect film which is left over when all O are matched to those by the least movement, so it can move while trapped electrons stay on some of the same metals. An ionised one often settles at another site, and its main level then includes that move. Annealing, which wasn't done, would let an ionised one find lower sites and the glass close up further about it, and so raise its levels. Where no other start held two electrons, some moved metals or an O by 1 to 3 Å to make room for them, and how fast such a form arises is unknown. A hop moves an O or H by over 1.5 Å to another site, or changes what an H is bonded to. It keeps any trapped electrons at every minimum and saddle on its way, and in r²SCAN has a barrier back of at least 0.15 eV. Its barrier is r²SCAN's highest saddle over the start, with no zero-point energy or correction for images. Where it has several, those within 0.1 eV of that one were tested too, and some lower ones, as where its prefactor is large. Its rate adds the waiting time over any of them that lengthens the wait by a quarter or more in some method. An untested one may still be the slowest. A rate is along that one way, and counts no time in any minimum but the start. A hop's end may fall further. A single hop may be undone, so these aren't the activation energies of diffusion. Climbing-image nudged elastic bands (NEBs) ran towards the likeliest neighbouring minima. A saddle was sought at each hump, and any that converged was relaxed down both sides, until saddles, or NEBs with no hump, joined the two ends, or a few rounds had run. The lowest hops found are given, with each sort of end in turn. Rates are from harmonic transition-state theory with quantum modes and no thermal expansion, times Skodje and Truhlar's tunnelling factor for a parabolic barrier. A prefactor is one saddle's rate divided by exp(−barrier/kT), so it includes the zero-point energy, which the barrier leaves out. Every method's rate has r²SCAN's prefactor, in which any other mode within 15 cm⁻¹ of zero counts as 15. The modes are the whole cell's, at the lower cutoff. Structures and charges are r²SCAN's. A metal counts as bonded to O and to H within 2.6 and 2.35 Å for Sn. A bond to O is broken or made if it passes that by 0.15 Å on both sides. Coordinates are in Å from the O, the vacant site, the H or the middle of two H.", "film's_making": "The film is modelled by 6 cubic and periodic cells of 156 atoms, with no surface and no hydrogen of their own. They're fully oxidised (Sn at +4), so no cation dopes them, and they have no carriers. A learned potential cooled each from a melt, at 30 K/ps from 1,900 to 700 K, at no pressure. r²SCAN relaxed the cells to zero pressure, though a cube keeps a shear stress, mostly of 1 to 2 GPa, and aged them: it put a vacancy (neutral, and +2) or a proton at each O, or a hydride beside each metal atom, relaxed, undid that and relaxed again, and kept forms that were over 0.04 eV lower with no O–O or metal–metal bond. A wider search can still find lower ones. A sputtered or ALD film isn't made so, and its structure may differ.", "known_errors": "A random sample of defects was repeated, across some tens of amorphous oxides of In or Sn with various other cations. At the same structures, 55 r²SCAN barriers differed in VASP by 0.04 eV (root mean square; 5% of their mean). Against the RPA at the same structures, 227 barriers differed by 14% of their mean in r²SCAN, 8% in HSE06, 7% in DD-PBE0 and 18% in HISS (root mean squares). On average r²SCAN's were 7% lower, and HISS's 7% higher. The following tests are of the same methods in amorphous In–Ga–Zn oxides, and not in this film. At 34 sites r²SCAN's search was repeated with twice the effort and another seed. Of their 50 lowest barriers, 37 stayed within 0.05 eV. The rest moved by a median of 24%, and three several-fold, mostly as the defect began in another form. At the full cutoff and with opposite finite differences, 12 hops' r²SCAN prefactors moved by 0.08 of a decade (root mean square; 20%), but the harmonic approximation itself wasn't tested. Converged again in cells eight times as large, in r²SCAN at the lower cutoff, 61 barriers moved by 0.10 eV (root mean square; 12% of their mean), and most where the defect rearranges the film widely. Nine more had saddles whose filled level lay over r²SCAN's conduction edge or within 0.3 eV of it, and at least four of those ionised. Even with their electrons kept at the defect, the nine fell by 25% on average (17% in HSE06 at those structures), and two by over 75%. ", "lab_check": "Nothing that this method gives for defects in this film has been checked against measurements. Against six measured amorphous oxides with Sn or Mg, HSE06's gaps were on average 31% too narrow, and HISS's and DD-PBE0's 12 and 15% off (root mean squares). What follows is of the same method in oxides of In, Ga and Zn alone. We found no measured barrier or rate that is known to be this defect's, so these values are unchecked. Models of films' anneals and transistors' drift that were built on like calculations have missed their tests against measurements.", "cell": {"atoms": "Sn52 O104", "side_Å": 12.71, "film's_density_g/cm³": 6.41}, "site": "cell 3, site 76 (Sn3), an O that was chosen at random, apart from its cell's others", "charges": [{"charge": "+2", "start": {"vacant_O_site_in_the_perfect_film,_which_isn't_the_chosen_one": {"its_metals_(and_how_many_O_each_has)": "Sn at 2.01 Å (6 O), Sn at 2.06 Å (6 O), Sn at 2.32 Å (6 O)", "Bader_charge_e": -1.3, "electron's_potential_energy_over_the_mean_at_O_eV": 0.67}}, "search": "19 relaxations at neighbouring places, 24 NEBs and 23 saddles, after pooling with another search in this cell", "hops": [{"hop": "the vacancy moves", "saddles_on_the_way": 2, "at_the_highest": "a rearrangement on the way", "film's_change": {"furthest_move": "O by 1.94 Å", "move_over_0.5_Å": "4 O and 2 Sn", "bonds_broken": "5 Sn–O", "bonds_made": "2 Sn–O"}, "saddle": {"its_unstable_mode_moves_most": "O", "moving_O's_metals": "Sn at 1.97 Å (5 O), Sn at 1.99 Å (6 O)", "atoms_within_3.5_Å_of_the_moving_O_xyz": "O 0.00 0.00 0.00; Sn -0.40 -1.18 -1.53; Sn -0.41 1.71 0.94; O 1.39 1.15 1.80; O 1.56 -0.76 -1.90; Sn 1.57 -0.84 2.03; O 0.95 2.63 -0.57; Sn 1.88 1.28 -1.79; O -2.30 1.88 0.04; O -0.53 -2.89 -0.53; O -1.19 0.80 2.63; O 2.13 -2.06 0.57; O -2.88 -1.14 0.13; O -2.14 -0.63 -2.28; O 0.35 -2.57 2.31", "imaginary_wavenumber_cm⁻¹": 90}, "end": {"metals_about_the_emptied_site": "Sn3"}, "end_over_the_start_eV": {"r²SCAN": 0.07, "HSE06": 0.26, "DD-PBE0": 0.27, "HISS": 0.51, "HSE06, relaxed": 0.26}, "barrier_eV": {"r²SCAN": 0.45, "HSE06": 0.62, "DD-PBE0": 0.64, "HISS": 0.83, "HSE06, relaxed": 0.6}, "barrier's_range_across_methods": {"eV": 0.38, "percent_of_their_mean": 61}, "zero-point_change_eV": -0.06, "other_saddles_that_slow_it": [{"over_r²SCAN's_highest_eV": {"r²SCAN": -0.03, "HSE06": -0.05, "DD-PBE0": -0.05, "HISS": -0.04}, "imaginary_wavenumber_cm⁻¹": 64, "zero-point_change_eV": -0.06, "prefactor_THz": {"100 °C": 12.0, "250 °C": 9.1, "400 °C": 8.2}}], "rates": {"100 °C": {"prefactor_THz": 9.1, "log10_of_the_rate_per_second": {"r²SCAN": 6.8, "HSE06": 4.5, "DD-PBE0": 4.3, "HISS": 1.6, "HSE06, relaxed": 4.8}, "range_in_decades": 5.2}, "250 °C": {"prefactor_THz": 7.0, "log10_of_the_rate_per_second": {"r²SCAN": 8.4, "HSE06": 6.8, "DD-PBE0": 6.6, "HISS": 4.7, "HSE06, relaxed": 7.0}, "range_in_decades": 3.7}, "400 °C": {"prefactor_THz": 6.2, "log10_of_the_rate_per_second": {"r²SCAN": 9.3, "HSE06": 8.0, "DD-PBE0": 7.9, "HISS": 6.4, "HSE06, relaxed": 8.2}, "range_in_decades": 2.9}}, "notes": ["Its rates count the other saddle given too, while the barrier and the prefactor beside them are those of r²SCAN's highest alone. A height over it is from single points at both saddles, as the search left them, with spin tested only at a narrow gap. Relaxed HSE06 takes HSE06's."]}, {"hop": "the vacancy moves", "saddles_on_the_way": 2, "film's_change": {"furthest_move": "O by 2.73 Å", "move_over_0.5_Å": "10 O and 4 Sn", "bonds_broken": "7 Sn–O", "bonds_made": "6 Sn–O"}, "saddle": {"its_unstable_mode_moves_most": "O", "moving_O's_metals": "Sn at 1.99 Å (5 O), Sn at 2.01 Å (6 O), Sn at 2.53 Å (6 O)", "atoms_within_3.5_Å_of_the_moving_O_xyz": "O 0.00 0.00 0.00; Sn 1.76 0.29 0.89; Sn -1.15 -1.06 -1.26; O 0.29 0.70 2.31; Sn -0.99 -0.96 2.12; O -1.97 -1.67 0.54; O -1.42 0.78 -2.18; O 2.58 -0.75 -0.70; Sn -0.95 2.53 -1.31; O 0.25 -1.05 -2.82; O 0.08 -2.85 -1.06; O -2.53 2.05 -0.04; Sn 1.86 -2.10 -2.06", "imaginary_wavenumber_cm⁻¹": 134}, "end": {"metals_about_the_emptied_site": "Sn3"}, "end_over_the_start_eV": {"r²SCAN": -0.19, "HSE06": -0.03, "DD-PBE0": -0.02, "HISS": 0.21, "HSE06, relaxed": -0.03}, "barrier_eV": {"r²SCAN": 0.66, "HSE06": 0.84, "DD-PBE0": 0.86, "HISS": 1.14, "HSE06, relaxed": 0.82}, "barrier's_range_across_methods": {"eV": 0.48, "percent_of_their_mean": 56}, "zero-point_change_eV": -0.08, "other_saddles_that_slow_it": [{"over_r²SCAN's_highest_eV": {"r²SCAN": -0.01, "HSE06": -0.08, "DD-PBE0": -0.09, "HISS": -0.19}, "imaginary_wavenumber_cm⁻¹": 74, "zero-point_change_eV": -0.05, "prefactor_THz": {"100 °C": 30.0, "250 °C": 25.0, "400 °C": 23.0}}], "rates": {"100 °C": {"prefactor_THz": 57.0, "log10_of_the_rate_per_second": {"r²SCAN": 4.5, "HSE06": 2.4, "DD-PBE0": 2.1, "HISS": -1.6, "HSE06, relaxed": 2.7}, "range_in_decades": 6.1}, "250 °C": {"prefactor_THz": 37.0, "log10_of_the_rate_per_second": {"r²SCAN": 6.9, "HSE06": 5.4, "DD-PBE0": 5.2, "HISS": 2.6, "HSE06, relaxed": 5.6}, "range_in_decades": 4.3}, "400 °C": {"prefactor_THz": 31.0, "log10_of_the_rate_per_second": {"r²SCAN": 8.2, "HSE06": 7.1, "DD-PBE0": 6.9, "HISS": 5.0, "HSE06, relaxed": 7.2}, "range_in_decades": 3.3}}, "notes": ["Its rates count the other saddle given too, while the barrier and the prefactor beside them are those of r²SCAN's highest alone. A height over it is from single points at both saddles, as the search left them, with spin tested only at a narrow gap. Relaxed HSE06 takes HSE06's."]}, {"hop": "the vacancy moves", "saddles_on_the_way": 2, "film's_change": {"furthest_move": "O by 2.00 Å", "move_over_0.5_Å": "7 O and 1 Sn", "bonds_broken": "4 Sn–O", "bonds_made": "3 Sn–O"}, "saddle": {"its_unstable_mode_moves_most": "O", "moving_O's_metals": "Sn at 2.03 Å (6 O), Sn at 2.07 Å (6 O), Sn at 2.49 Å (6 O)", "atoms_within_3.5_Å_of_the_moving_O_xyz": "O 0.00 0.00 0.00; Sn -1.52 0.66 -1.19; Sn 1.62 1.14 -0.60; Sn -0.98 1.24 1.93; O 0.65 2.18 1.26; O 0.07 1.90 -1.82; O 2.55 -0.68 -0.11; O -2.63 -0.85 -0.27; O -2.00 1.92 0.30; Sn 1.36 -2.38 -0.68; O 0.51 -2.66 1.04; O -1.46 -0.76 -2.59; O -2.24 -0.25 2.47", "imaginary_wavenumber_cm⁻¹": 109}, "end": {"metals_about_the_emptied_site": "Sn3"}, "end_over_the_start_eV": {"r²SCAN": -0.1, "HSE06": -0.07, "DD-PBE0": -0.07, "HISS": -0.11, "HSE06, relaxed": -0.07}, "barrier_eV": {"r²SCAN": 0.82, "HSE06": 1.06, "DD-PBE0": 1.08, "HISS": 1.38, "HSE06, relaxed": 1.03}, "barrier's_range_across_methods": {"eV": 0.55, "percent_of_their_mean": 51}, "zero-point_change_eV": -0.08, "rates": {"100 °C": {"prefactor_THz": 30.0, "log10_of_the_rate_per_second": {"r²SCAN": 2.3, "HSE06": -0.8, "DD-PBE0": -1.1, "HISS": -5.1, "HSE06, relaxed": -0.5}, "range_in_decades": 7.4}, "250 °C": {"prefactor_THz": 20.0, "log10_of_the_rate_per_second": {"r²SCAN": 5.4, "HSE06": 3.1, "DD-PBE0": 2.9, "HISS": 0.0, "HSE06, relaxed": 3.3}, "range_in_decades": 5.3}, "400 °C": {"prefactor_THz": 17.0, "log10_of_the_rate_per_second": {"r²SCAN": 7.0, "HSE06": 5.3, "DD-PBE0": 5.1, "HISS": 2.9, "HSE06, relaxed": 5.5}, "range_in_decades": 4.1}}}, {"hop": "the vacancy moves", "saddles_on_the_way": 2, "film's_change": {"furthest_move": "O by 3.44 Å", "move_over_0.5_Å": "4 O and 1 Sn", "bonds_broken": "6 Sn–O", "bonds_made": "5 Sn–O"}, "saddle": {"its_unstable_mode_moves_most": "O", "moving_O's_metals": "Sn at 1.95 Å (6 O), Sn at 2.57 Å (6 O)", "atoms_within_3.5_Å_of_the_moving_O_xyz": "O 0.00 0.00 0.00; Sn 0.24 -0.67 1.82; Sn 2.24 -0.87 -0.92; O 1.37 -2.22 0.42; O -1.28 1.57 -1.87; Sn -2.46 1.31 -0.25; O 2.77 0.08 0.77; O 0.98 1.26 2.42; O 0.98 2.86 -0.09; O -2.84 -0.51 -1.02; O 1.14 -2.00 -2.19; O -0.74 -2.61 1.79; O -1.59 -0.34 2.89; O -1.67 2.75 0.83; O -1.45 -2.47 -1.71; Sn 2.35 2.12 1.15", "imaginary_wavenumber_cm⁻¹": 180}, "end": {"metals_about_the_emptied_site": "Sn3"}, "end_over_the_start_eV": {"r²SCAN": -0.14, "HSE06": 0.01, "DD-PBE0": 0.02, "HISS": 0.17, "HSE06, relaxed": 0.0}, "barrier_eV": {"r²SCAN": 1.07, "HSE06": 1.21, "DD-PBE0": 1.23, "HISS": 1.42, "HSE06, relaxed": 1.19}, "barrier's_range_across_methods": {"eV": 0.35, "percent_of_their_mean": 28}, "zero-point_change_eV": -0.05, "rates": {"100 °C": {"prefactor_THz": 10.0, "log10_of_the_rate_per_second": {"r²SCAN": -1.4, "HSE06": -3.4, "DD-PBE0": -3.6, "HISS": -6.1, "HSE06, relaxed": -3.1}, "range_in_decades": 4.7}, "250 °C": {"prefactor_THz": 8.1, "log10_of_the_rate_per_second": {"r²SCAN": 2.6, "HSE06": 1.2, "DD-PBE0": 1.1, "HISS": -0.8, "HSE06, relaxed": 1.4}, "range_in_decades": 3.4}, "400 °C": {"prefactor_THz": 7.3, "log10_of_the_rate_per_second": {"r²SCAN": 4.9, "HSE06": 3.8, "DD-PBE0": 3.7, "HISS": 2.2, "HSE06, relaxed": 3.9}, "range_in_decades": 2.6}}}]}, {"charge": "0", "start": {"vacant_O_site_in_the_perfect_film": {"its_metals_(and_how_many_O_each_has)": "Sn at 2.04 Å (6 O), Sn at 2.05 Å (6 O), Sn at 2.14 Å (7 O)", "Bader_charge_e": -1.27, "electron's_potential_energy_over_the_mean_at_O_eV": 0.32}, "trapped_electrons": {"of_the_highest_filled_level": "Sn with 4 O has 23% (and gains 0.80 e), Sn with 5 O has 9% (and gains 0.36 e)", "closest_of_those_metals": "Sn–Sn at 2.73 Å, against 5.19 in the perfect film"}}, "search": "12 relaxations at neighbouring places, 9 NEBs and 16 saddles", "ionising": "It can give electrons to the conduction band. In r²SCAN the lowest such way found has its top 0.19 eV over the start. That is only an upper bound, and has no rate, since the band lies well over its true edge at this k-point.", "hops": "None with a converged saddle and its electrons trapped all the way was found within about 3.5 eV, which doesn't show that there is none.", "notes": ["The search went on past any minimum in which its electrons stayed on the same two metals, or in the same lone pair of a Sn, Sb or Ge, and counted that as its own site."]}], "note_on_the_runs": "A run of rough relaxations has up to four, with the time of all and the steps of the longest.", "run_times": ["rough r²SCAN relaxations of a search, in our DFT code, 9 runs (155 atoms): 372 to 740 s each on 4 vCPUs (AMD EPYC, AMD EPYC 9755).", "rough r²SCAN bands, with their saddles and descents, in our DFT code, 33 runs (155 atoms): 215 to 3,172 s each on 4 vCPUs (AMD EPYC, AMD EPYC 9755, Intel Xeon).", "r²SCAN saddle search and single point, in our DFT code, 5 runs (155 atoms): 243 to 393 s each on 8 vCPUs (AMD EPYC 9755).", "a rough r²SCAN saddle and its descents, in our DFT code (155 atoms): 347 s on 4 vCPUs (Intel Xeon).", "single points in HSE06, DD-PBE0, HISS, with the search for lower states, in our DFT code, 8 runs (155 atoms): 34 to 52 s each on one H100.", "HSE06 saddle search and single point, in our DFT code, 4 runs (155 atoms): 27 to 32 s each on one H100.", "r²SCAN relaxation and single point, in our DFT code, 4 runs (155 atoms): 198 to 304 s each on 8 vCPUs (AMD EPYC 9755).", "HSE06 relaxation and single point, in our DFT code, 4 runs (155 atoms): 19 to 20 s each on one H100.", "the whole cell's rough r²SCAN force constants, by finite differences, in our DFT code, 7 runs (155 atoms): 133 to 163 s each on one H100.", "single points in r²SCAN, HSE06, DD-PBE0, HISS, with the search for lower states, in our DFT code, 4 runs (155 atoms): 35 to 46 s each on one H100."]}